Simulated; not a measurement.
{"material": "P3₁21 AlAsO₄(01-12) on R-3c Al₂O₃(01-12)", "family": "junctions of semiconductors and insulators", "design": {"substrate": "Al2O3", "film": "AlAsO4", "fit": 1}, "method": "One abrupt interface between two stoichiometric slabs in vacuum, at 0 K, with the film strained to the substrate. Indices are on the axes of each space group's standard setting. Each crystal was relaxed beforehand in r²SCAN+rVV10 in VASP. The learned potential PET-MAD ranked its faces and endings, and with D3 chose the arrangement, and but for magnetic metals and some other magnets set the film's thinning and inner displacements and each slab's far face, which DFT holds as they are. r²SCAN+rVV10 in our DFT code (PAW, 480 eV, dipole correction) relaxed up to 6 Å on each side of the interface, and the same atoms of each slab alone, for up to three pairs of endings. The values are those of the pair with the highest work of separation less the cost of its two cuts, which is the potential's less what the bare slabs gain in DFT. That pair's bare film is then compared, by its shape, with a table, made once beforehand, of the substrates that this library's calculations relaxed for the same cut of its face. Here the most like of them lies clearly above the lowest in a cell that tiles this one, of those with no more paired anions. So the film is also started from that lowest slab, strained to fit, and relaxed and run in the same way as the search's. It ends 0.14 J/m² lower, so the work of separation, the film's bare levels and the dipole are that film's. The field that carries the film's band edges to the interface in the joined cell is still fitted with the search's own film. Band edges are those of the unstrained bulk crystals in HSE06, plus any spin–orbit shift, lined up by the atoms' potentials in each slab's middle, and followed to the interface along any field there. The spin–orbit shifts of AlAsO₄ are from r²SCAN in VASP.", "check_against_measurements": {"summary": "The valence offsets were compared with published measurements on 103 pairs, whatever face was measured, and the conduction offsets on 40, many of them derived from measured gaps. They were 0.91 and 0.93 eV off (root mean square). Half of the valence offsets were within 0.38 eV, but 19 missed by over 1 eV, and the worst by 3.9 eV. Sorted afterwards, those with a face that is said to be made neutral by a partly filled plane, or with a warning of a field, did no better than predicting no change, and those with a gap of over 6 eV were about 1.2 eV off. The work and the dipole are unchecked. About a fifth of the library was added after this comparison: most of its magnets, ordered alloys and semimetals, every crystal of over 24 atoms, and those with Pr, Nd or a noble gas.", "properties": {"valence offset": {"bar": "missed, with a mean error in a change of 0.92 eV, against a bar of 0.35 and 1.76 for predicting no change", "least_change_taken_as_resolved": "0.95 eV"}, "conduction offset": {"bar": "missed, with a mean error in a change of 0.70 eV, against a bar of 0.35 and 1.42 for predicting no change", "least_change_taken_as_resolved": "0.95 eV"}}}, "known_limit": "Our DFT code often warns that a k-mesh, which is shifted off Γ, lacks the crystal's symmetry. For 107 bulk crystals with that warning, the HSE06 gaps were within 0.1 eV of VASP's. Its effect on the slabs is untested.", "warnings": ["Nothing tests how far the two crystals would react in time, or whether this interface could be grown. Other faces, endings or oxygen contents can give very different values."], "caution": "Some of these results are doubtful; see the notes after them.", "substrate": {"formula": "Al2O3", "space_group": "R-3c", "lattice_lengths_A": [4.749, 4.749, 12.952], "face": "(01-12)", "cells_in_the_ending": 1, "outer_planes_before_relaxing": "O₂, Al₂ at 0.4 Å, O₂ at 1.1 Å, Al₂ at 1.8 Å", "on_the_relaxed_bare_face": "each element's outermost atom lies at a depth of 0.0 Å for O and 0.4 Å for Al", "hse06_gap_eV": 8.2, "r2scan_rvv10_gap_without_spin_orbit_coupling_eV": 7.18, "spin_orbit_coupling_included": false, "bare_ionisation_energy_eV": 8.26, "bare_electron_affinity_eV": 0.06}, "film": {"formula": "AlAsO4", "space_group": "P3_121", "lattice_lengths_A": [4.959, 4.959, 11.207], "face": "(01-12)", "cells_in_the_ending": 1, "outer_planes_before_relaxing": "O₂, AlAsO₂ at 0.9 Å, AlAsO₄ at 1.4 Å, AlAsO₂ at 1.8 Å", "on_the_relaxed_bare_face": "each element's outermost atom lies at a depth of 0.0 Å for O, 1.1 Å for As and 1.1 Å for Al", "note": "The lattice lengths are the unstrained crystal's, and the bare levels the strained film's.", "hse06_gap_eV": 6.23, "r2scan_rvv10_gap_without_spin_orbit_coupling_eV": 4.91, "spin_orbit_coupling_included": true, "bare_ionisation_energy_eV": 9.29, "bare_electron_affinity_eV": 3.06}, "fit": "1 cell of AlAsO₄(01-12) on 3 of Al₂O₃(01-12), with [2-1-10] along [01-1-1], in 72.9 Å² and 258 atoms; the film is strained by +3.1% and +0.9% in the plane and −0.8% along its normal", "values": {"valence_offset_eV": -0.48, "conduction_offset_eV": -2.45, "work_of_separation_J_per_m2": 1.72, "shortest_distance_across_A": 1.76, "interface_dipole_eV": 0.55, "alignment": "staggered (type II), with the lower conduction edge in AlAsO₄ and the higher valence edge in Al₂O₃"}, "standard_errors": {}, "definitions": {"valence_offset_eV": "The film's valence edge less the substrate's.", "conduction_offset_eV": "The film's conduction edge less the substrate's.", "work_of_separation_J_per_m2": "The energy to part the interface into two relaxed slabs, with the film still strained.", "shortest_distance_across_A": "The shortest distance between an atom of the substrate and one of the film.", "interface_dipole_eV": "How far joining raises the film's levels against the substrate's, from where a common vacuum level puts them."}, "search": ["the learned potential PET-MAD, with D3's dispersion, relaxed 32 placings, and has a work of separation of 1.86 J/m² for this one, against its own bare slabs", "Al₂O₃ ends, before relaxing and in one cell of its face, in O₂, Al₂ at 0.4 Å, O₂ at 1.1 Å, Al₂ at 1.8 Å", "AlAsO₄ ends, before relaxing and in one cell of its face, in O₂, AlAsO₂ at 0.9 Å, AlAsO₄ at 1.4 Å, AlAsO₂ at 1.8 Å", "AlAsO₄ is chiral, and the search may have laid it in either hand"], "other_endings": [], "bonding": "shortest distance across 1.76 Å (Al–O, the film's atom first); contacts within 1.17 times their covalent radii and 0.7 Å of both atoms' shortest: Al–O 4.1 per nm² at 1.76–1.92 Å, O–Al 8.2 per nm² at 1.80–2.03 Å", "structure": {"cell_A": [[0.0, 5.115, 0.0], [-14.247, 0.0, 0.0], [0.0, 0.0, 50.4]], "symbols": "O O Al Al O O Al Al O O O O Al Al O O Al Al O O O O Al Al O O Al Al O O O O Al Al O O Al Al O O O O Al Al O O Al Al O O O O Al Al O O Al Al O O O O Al Al O O Al Al O O O O Al Al O O Al Al O O O O Al Al O O Al Al O O O O Al Al O O Al Al O O O O Al Al O O Al Al O O O O Al Al O O Al Al O O O O Al Al O O Al Al O O O O Al Al O O Al Al O O O O Al Al O O Al Al O O O O O O Al As O O Al As O O As Al O O O O O O O O Al As O O Al As O O As Al O O O O O O O O Al As O O Al As O O As Al O O O O O O O O Al As O O Al As O O As Al O O O O O O O O Al As O O Al As O O As Al O O O O O O O O Al As O O Al As O O As Al O O O O", "substrate_atoms": 150, "positions_from_the_learned_potential_A": [[-6.36, 1.02, 7.19], [-5.51, 3.57, 7.19], [-4.88, 0.12, 7.6], [-6.99, 2.68, 7.6], [-8.05, 4.15, 8.11], [-8.57, 1.6, 8.11], [-7.14, 0.47, 8.88], [-9.48, 3.03, 8.88], [-5.48, 4.85, 9.33], [-6.39, 2.29, 9.33], [-8.76, 3.12, 10.61], [-7.86, 0.56, 10.61], [-7.12, 2.35, 10.99], [-4.75, 4.91, 11.0], [-5.67, 1.23, 11.7], [-6.2, 3.79, 11.7], [-9.5, 2.68, 12.41], [-7.12, 0.12, 12.41], [-7.85, 1.91, 12.77], [-8.77, 4.47, 12.77], [-6.4, 0.21, 14.11], [-5.48, 2.76, 14.11], [-4.75, 4.55, 14.47], [-7.12, 2.0, 14.47], [-8.04, 3.44, 15.17], [-8.58, 0.88, 15.17], [-7.12, 4.88, 15.88], [-9.5, 2.32, 15.88], [-5.48, 4.11, 16.24], [-6.4, 1.56, 16.24], [-8.77, 2.41, 17.58], [-7.85, 4.97, 17.58], [-7.12, 1.64, 17.94], [-4.75, 4.2, 17.94], [-5.67, 0.53, 18.64], [-6.21, 3.09, 18.62], [-9.51, 1.97, 19.35], [-7.12, 4.52, 19.35], [-7.86, 1.21, 19.72], [-8.77, 3.76, 19.7], [-6.41, 4.55, 21.03], [-5.49, 2.08, 21.03], [-4.74, 3.81, 21.39], [-7.11, 1.33, 21.43], [-8.11, 2.75, 22.19], [-8.63, 0.13, 22.14], [-7.15, 4.27, 22.78], [-9.55, 1.59, 22.77], [-5.65, 3.29, 23.33], [-6.43, 0.81, 23.05], [-1.61, 1.02, 7.19], [-0.77, 3.57, 7.19], [-0.13, 0.12, 7.6], [-2.24, 2.68, 7.6], [-3.3, 4.15, 8.11], [-3.82, 1.6, 8.11], [-2.39, 0.47, 8.88], [-4.73, 3.03, 8.88], [-0.73, 4.85, 9.33], [-1.64, 2.29, 9.33], [-4.01, 3.12, 10.61], [-3.11, 0.56, 10.61], [-2.37, 2.35, 10.99], [-0.0, 4.91, 11.0], [-0.92, 1.23, 11.7], [-1.45, 3.79, 11.7], [-4.75, 2.68, 12.41], [-2.37, 0.12, 12.41], [-3.1, 1.91, 12.77], [-4.02, 4.47, 12.77], [-1.65, 0.21, 14.11], [-0.73, 2.76, 14.11], [-0.0, 4.55, 14.47], [-2.37, 2.0, 14.47], [-3.29, 3.44, 15.17], [-3.83, 0.88, 15.17], [-2.37, 4.88, 15.88], [-4.75, 2.32, 15.88], [-0.73, 4.11, 16.24], [-1.65, 1.56, 16.24], [-4.02, 2.41, 17.58], [-3.1, 4.97, 17.58], [-2.37, 1.64, 17.94], [-0.0, 4.2, 17.94], [-0.92, 0.54, 18.64], [-1.46, 3.09, 18.62], [-4.74, 1.97, 19.35], [-2.37, 4.52, 19.36], [-3.1, 1.2, 19.72], [-4.02, 3.76, 19.69], [-1.65, 4.56, 21.03], [-0.75, 2.1, 21.05], [-14.24, 3.86, 21.44], [-2.4, 1.3, 21.45], [-3.38, 2.74, 22.18], [-3.88, 0.12, 22.14], [-2.35, 4.23, 22.84], [-4.8, 1.56, 22.86], [-0.8, 3.36, 23.32], [-1.69, 0.81, 23.06], [-11.11, 1.02, 7.19], [-10.26, 3.57, 7.19], [-9.63, 0.12, 7.6], [-11.74, 2.68, 7.6], [-12.8, 4.15, 8.11], [-13.32, 1.6, 8.11], [-11.89, 0.47, 8.88], [-14.23, 3.03, 8.88], [-10.23, 4.85, 9.33], [-11.14, 2.29, 9.33], [-13.51, 3.12, 10.61], [-12.61, 0.56, 10.61], [-11.87, 2.35, 10.99], [-9.5, 4.91, 11.0], [-10.42, 1.23, 11.7], [-10.95, 3.79, 11.7], [-14.25, 2.68, 12.41], [-11.87, 0.12, 12.41], [-12.6, 1.91, 12.77], [-13.52, 4.47, 12.77], [-11.15, 0.21, 14.11], [-10.23, 2.76, 14.11], [-9.5, 4.55, 14.47], [-11.87, 2.0, 14.47], [-12.79, 3.44, 15.17], [-13.33, 0.88, 15.17], [-11.87, 4.88, 15.88], [-14.25, 2.32, 15.88], [-10.23, 4.11, 16.24], [-11.15, 1.56, 16.24], [-13.52, 2.41, 17.58], [-12.6, 4.97, 17.58], [-11.87, 1.64, 17.94], [-9.5, 4.2, 17.94], [-10.42, 0.53, 18.64], [-10.95, 3.09, 18.63], [-0.01, 1.98, 19.38], [-11.88, 4.53, 19.38], [-12.6, 1.21, 19.73], [-13.52, 3.77, 19.71], [-11.15, 4.58, 21.07], [-10.24, 2.08, 21.04], [-9.51, 3.83, 21.38], [-11.93, 1.34, 21.47], [-12.85, 2.78, 22.17], [-13.36, 0.2, 22.17], [-11.85, 4.25, 22.86], [-0.13, 1.64, 22.86], [-10.37, 3.24, 23.38], [-11.16, 0.86, 23.12], [-10.38, 4.08, 42.93], [-3.86, 3.03, 43.21], [-13.1, 3.81, 42.35], [-5.95, 1.35, 42.37], [-1.88, 0.85, 41.09], [-9.25, 3.36, 41.86], [-7.85, 4.26, 41.83], [-0.64, 1.8, 41.85], [-11.59, 4.35, 41.62], [-4.59, 2.27, 41.98], [-8.8, 1.75, 42.0], [-1.5, 4.34, 41.52], [-0.17, 3.35, 41.44], [-7.35, 0.81, 41.54], [-3.54, 1.18, 41.13], [-10.44, 3.43, 40.59], [-5.08, 3.27, 40.67], [-12.02, 0.58, 40.55], [-13.9, 3.34, 39.83], [-6.97, 0.82, 39.81], [-1.51, 1.24, 39.18], [-8.57, 3.87, 38.97], [-4.65, 3.27, 39.01], [-11.69, 0.64, 38.88], [-10.35, 1.57, 38.56], [-3.16, 4.26, 38.75], [-0.1, 2.28, 38.54], [-7.3, 4.87, 38.56], [-11.49, 4.23, 38.23], [-4.15, 1.72, 38.34], [-2.86, 0.68, 38.17], [-10.01, 3.26, 38.18], [-6.02, 3.88, 38.1], [-13.05, 1.24, 38.08], [-7.68, 0.69, 37.25], [-0.52, 3.28, 37.21], [-2.43, 0.74, 36.54], [-9.54, 3.27, 36.49], [-4.19, 3.86, 35.67], [-11.25, 1.32, 35.65], [-7.25, 0.67, 35.55], [-0.12, 3.24, 35.57], [-13.0, 4.19, 35.32], [-5.84, 1.68, 35.29], [-2.8, 4.81, 35.19], [-9.95, 2.29, 35.19], [-14.1, 1.68, 35.04], [-6.87, 4.15, 35.04], [-5.49, 3.24, 34.79], [-12.65, 0.7, 34.8], [-8.65, 1.33, 34.72], [-1.44, 3.8, 34.7], [-10.31, 3.25, 33.87], [-3.16, 0.73, 33.83], [-5.06, 3.3, 33.16], [-12.18, 0.71, 33.11], [-6.83, 1.3, 32.29], [-13.89, 3.88, 32.27], [-9.89, 3.23, 32.17], [-2.76, 0.69, 32.19], [-1.39, 1.63, 31.93], [-8.47, 4.23, 31.91], [-5.43, 2.26, 31.81], [-12.58, 4.84, 31.81], [-2.49, 4.23, 31.66], [-9.51, 1.6, 31.66], [-8.13, 0.68, 31.41], [-1.04, 3.26, 31.41], [-11.29, 3.88, 31.34], [-4.08, 1.24, 31.32], [-12.95, 0.69, 30.49], [-5.79, 3.28, 30.44], [-7.7, 0.74, 29.78], [-0.57, 3.27, 29.72], [-9.4, 3.81, 28.97], [-2.06, 1.24, 29.13], [-12.39, 0.73, 28.84], [-5.32, 3.22, 28.85], [-3.93, 4.14, 28.76], [-10.98, 1.74, 28.65], [-8.03, 4.74, 28.49], [-0.9, 2.24, 28.41], [-4.96, 1.66, 28.35], [-12.03, 4.25, 28.18], [-10.68, 3.26, 28.04], [-3.51, 0.67, 28.38], [-13.72, 1.46, 27.98], [-6.65, 3.78, 27.98], [-1.49, 2.79, 26.93], [-8.56, 0.45, 27.03], [-10.19, 3.28, 26.42], [-2.88, 0.56, 26.76], [-11.77, 1.25, 25.94], [-5.0, 4.18, 25.98], [-0.91, 3.27, 25.25], [-7.93, 0.69, 25.53], [-6.64, 1.73, 25.73], [-0.07, 4.62, 26.11], [-10.78, 2.44, 24.98], [-3.7, 0.01, 25.45], [-7.56, 4.29, 24.76], [-13.97, 1.67, 24.66], [-13.08, 0.36, 25.39], [-6.07, 3.21, 25.04], [-2.66, 4.0, 24.68], [-9.15, 1.43, 24.61], [-4.17, 1.34, 24.56], [-12.4, 4.13, 24.58]], "relaxed_positions_A": [[-6.36, 1.02, 7.19], [-5.51, 3.57, 7.19], [-4.88, 0.12, 7.6], [-6.99, 2.68, 7.6], [-8.05, 4.15, 8.11], [-8.57, 1.6, 8.11], [-7.14, 0.47, 8.88], [-9.48, 3.03, 8.88], [-5.48, 4.85, 9.33], [-6.39, 2.29, 9.33], [-8.76, 3.12, 10.61], [-7.86, 0.56, 10.61], [-7.12, 2.35, 10.99], [-4.75, 4.91, 11.0], [-5.67, 1.23, 11.7], [-6.2, 3.79, 11.7], [-9.5, 2.68, 12.41], [-7.12, 0.12, 12.41], [-7.85, 1.91, 12.77], [-8.77, 4.47, 12.77], [-6.4, 0.21, 14.11], [-5.48, 2.76, 14.11], [-4.75, 4.55, 14.47], [-7.12, 2.0, 14.47], [-8.04, 3.44, 15.17], [-8.58, 0.88, 15.17], [-7.12, 4.88, 15.88], [-9.5, 2.32, 15.88], [-5.48, 4.11, 16.24], [-6.4, 1.56, 16.24], [-8.77, 2.41, 17.58], [-7.85, 4.97, 17.58], [-7.12, 1.64, 17.94], [-4.75, 4.2, 17.94], [-5.67, 0.53, 18.65], [-6.21, 3.08, 18.63], [-9.51, 1.97, 19.35], [-7.12, 4.52, 19.35], [-7.86, 1.2, 19.73], [-8.77, 3.76, 19.71], [-6.41, 4.55, 21.03], [-5.48, 2.07, 21.04], [-4.74, 3.81, 21.39], [-7.11, 1.32, 21.42], [-8.11, 2.74, 22.19], [-8.63, 0.13, 22.14], [-7.14, 4.26, 22.78], [-9.54, 1.59, 22.76], [-5.65, 3.28, 23.32], [-6.43, 0.81, 23.06], [-1.61, 1.02, 7.19], [-0.77, 3.57, 7.19], [-0.13, 0.12, 7.6], [-2.24, 2.68, 7.6], [-3.3, 4.15, 8.11], [-3.82, 1.6, 8.11], [-2.39, 0.47, 8.88], [-4.73, 3.03, 8.88], [-0.73, 4.85, 9.33], [-1.64, 2.29, 9.33], [-4.01, 3.12, 10.61], [-3.11, 0.56, 10.61], [-2.37, 2.35, 10.99], [-0.0, 4.91, 11.0], [-0.92, 1.23, 11.7], [-1.45, 3.79, 11.7], [-4.75, 2.68, 12.41], [-2.37, 0.12, 12.41], [-3.1, 1.91, 12.77], [-4.02, 4.47, 12.77], [-1.65, 0.21, 14.11], [-0.73, 2.76, 14.11], [0.0, 4.55, 14.47], [-2.37, 2.0, 14.47], [-3.29, 3.44, 15.17], [-3.83, 0.88, 15.17], [-2.37, 4.88, 15.88], [-4.75, 2.32, 15.88], [-0.73, 4.11, 16.24], [-1.65, 1.56, 16.24], [-4.02, 2.41, 17.58], [-3.1, 4.97, 17.58], [-2.37, 1.64, 17.94], [0.0, 4.2, 17.94], [-0.92, 0.53, 18.65], [-1.45, 3.09, 18.63], [-4.74, 1.97, 19.35], [-2.37, 4.52, 19.36], [-3.11, 1.2, 19.73], [-4.02, 3.75, 19.7], [-1.65, 4.57, 21.04], [-0.75, 2.09, 21.05], [-14.24, 3.86, 21.43], [-2.39, 1.3, 21.45], [-3.37, 2.73, 22.19], [-3.88, 0.11, 22.15], [-2.35, 4.23, 22.83], [-4.8, 1.55, 22.85], [-0.8, 3.36, 23.32], [-1.68, 0.81, 23.07], [-11.11, 1.02, 7.19], [-10.26, 3.57, 7.19], [-9.63, 0.12, 7.6], [-11.74, 2.68, 7.6], [-12.8, 4.15, 8.11], [-13.32, 1.6, 8.11], [-11.89, 0.47, 8.88], [-14.23, 3.03, 8.88], [-10.23, 4.85, 9.33], [-11.14, 2.29, 9.33], [-13.51, 3.12, 10.61], [-12.61, 0.56, 10.61], [-11.87, 2.35, 10.99], [-9.5, 4.91, 11.0], [-10.42, 1.23, 11.7], [-10.95, 3.79, 11.7], [-14.25, 2.68, 12.41], [-11.87, 0.12, 12.41], [-12.6, 1.91, 12.77], [-13.52, 4.47, 12.77], [-11.15, 0.21, 14.11], [-10.23, 2.76, 14.11], [-9.5, 4.55, 14.47], [-11.87, 2.0, 14.47], [-12.79, 3.44, 15.17], [-13.33, 0.88, 15.17], [-11.87, 4.88, 15.88], [-14.25, 2.32, 15.88], [-10.23, 4.11, 16.24], [-11.15, 1.56, 16.24], [-13.52, 2.41, 17.58], [-12.6, 4.97, 17.58], [-11.87, 1.64, 17.94], [-9.5, 4.2, 17.94], [-10.42, 0.53, 18.66], [-10.95, 3.09, 18.65], [-0.01, 1.98, 19.37], [-11.88, 4.54, 19.38], [-12.6, 1.21, 19.74], [-13.52, 3.77, 19.72], [-11.15, 4.6, 21.09], [-10.24, 2.08, 21.05], [-9.51, 3.83, 21.38], [-11.93, 1.34, 21.47], [-12.85, 2.77, 22.18], [-13.36, 0.2, 22.18], [-11.85, 4.25, 22.87], [-0.13, 1.65, 22.85], [-10.38, 3.24, 23.39], [-11.16, 0.88, 23.16], [-10.39, 4.06, 42.92], [-3.87, 3.01, 43.2], [-13.11, 3.79, 42.34], [-5.96, 1.33, 42.37], [-1.89, 0.83, 41.08], [-9.26, 3.34, 41.85], [-7.86, 4.24, 41.82], [-0.65, 1.78, 41.85], [-11.6, 4.33, 41.62], [-4.59, 2.25, 41.98], [-8.8, 1.73, 41.99], [-1.51, 4.32, 41.51], [-0.18, 3.33, 41.43], [-7.35, 0.79, 41.53], [-3.54, 1.16, 41.12], [-10.45, 3.41, 40.58], [-5.09, 3.25, 40.66], [-12.02, 0.56, 40.54], [-13.9, 3.32, 39.83], [-6.98, 0.8, 39.81], [-1.52, 1.22, 39.17], [-8.58, 3.85, 38.96], [-4.66, 3.25, 39.01], [-11.7, 0.62, 38.87], [-10.36, 1.55, 38.55], [-3.17, 4.25, 38.74], [-0.11, 2.26, 38.54], [-7.31, 4.85, 38.56], [-11.49, 4.21, 38.23], [-4.15, 1.7, 38.33], [-2.86, 0.66, 38.16], [-10.02, 3.24, 38.17], [-6.02, 3.87, 38.1], [-13.06, 1.22, 38.08], [-7.68, 0.67, 37.24], [-0.53, 3.26, 37.2], [-2.44, 0.72, 36.53], [-9.55, 3.25, 36.48], [-4.2, 3.84, 35.66], [-11.26, 1.3, 35.65], [-7.26, 0.65, 35.54], [-0.13, 3.22, 35.57], [-13.01, 4.17, 35.31], [-5.84, 1.66, 35.28], [-2.8, 4.79, 35.18], [-9.95, 2.27, 35.18], [-14.1, 1.66, 35.04], [-6.88, 4.13, 35.04], [-5.5, 3.22, 34.78], [-12.66, 0.69, 34.79], [-8.66, 1.31, 34.71], [-1.45, 3.78, 34.7], [-10.32, 3.23, 33.86], [-3.16, 0.71, 33.82], [-5.07, 3.28, 33.15], [-12.18, 0.69, 33.1], [-6.84, 1.28, 32.28], [-13.89, 3.86, 32.27], [-9.9, 3.21, 32.16], [-2.76, 0.67, 32.18], [-1.4, 1.61, 31.93], [-8.48, 4.21, 31.9], [-5.44, 2.24, 31.8], [-12.59, 4.82, 31.8], [-2.49, 4.21, 31.66], [-9.52, 1.58, 31.65], [-8.14, 0.66, 31.4], [-1.05, 3.24, 31.41], [-11.3, 3.87, 31.33], [-4.09, 1.22, 31.32], [-12.95, 0.67, 30.48], [-5.8, 3.26, 30.44], [-7.71, 0.72, 29.77], [-0.57, 3.25, 29.72], [-9.42, 3.78, 28.95], [-2.07, 1.23, 29.13], [-12.4, 0.7, 28.83], [-5.33, 3.21, 28.85], [-3.94, 4.13, 28.77], [-10.98, 1.71, 28.66], [-8.05, 4.73, 28.47], [-0.91, 2.23, 28.4], [-4.96, 1.66, 28.35], [-12.04, 4.21, 28.18], [-10.69, 3.22, 28.01], [-3.51, 0.65, 28.37], [-13.74, 1.43, 27.99], [-6.65, 3.77, 27.99], [-1.49, 2.78, 26.93], [-8.56, 0.44, 27.02], [-10.22, 3.23, 26.39], [-2.89, 0.55, 26.75], [-11.79, 1.22, 25.97], [-5.0, 4.17, 25.98], [-0.9, 3.26, 25.23], [-7.92, 0.68, 25.52], [-6.64, 1.72, 25.76], [-0.09, 4.61, 26.13], [-10.78, 2.34, 24.95], [-3.71, 0.0, 25.44], [-7.55, 4.28, 24.77], [-13.98, 1.67, 24.67], [-13.11, 0.35, 25.39], [-6.05, 3.19, 25.03], [-2.66, 4.0, 24.67], [-9.13, 1.41, 24.6], [-4.19, 1.34, 24.56], [-12.46, 4.13, 24.56]], "largest_force_eV_per_A": 0.045}, "notes_on_the_results": {"warnings": ["The joined cell has rearranged, moving an atom of O in AlAsO₄ by 1.9 Å, and another search could end elsewhere.", "The crystals have begun to react or mix, and the values include that. These atoms have lost at least half of their shortest bonds to their own crystal, and are bonded to the other: 1 O of AlAsO₄ (from Al to Al).", "Alone, the slab of AlAsO₄ has rearranged, moving an atom of O by 2.2 Å. Its bare levels are that slab's, and the work is measured against it.", "The joined cell is the search's own, and wasn't started again from the lower bare film, so it may not be the lowest. A lower one would have a higher work, and could have another line-up and dipole.", "The comparison with measurements had each search's own bare slabs and joined cell, so it doesn't test a work that is found this way."]}, "run_times": ["structure search with the learned potential PET-MAD and D3 (258 atoms): 993 s on 16 vCPUs (AMD EPYC).", "r²SCAN+rVV10 potentials and edges of a bulk crystal in our DFT code, 2 runs (10 to 18 atoms): 8 to 13 s each on 16 vCPUs (AMD EPYC, Intel Xeon).", "HSE06 band edges of a bulk crystal in our DFT code, 2 runs (10 to 18 atoms): 14 to 20 s each on 16 vCPUs (AMD EPYC, Intel Xeon).", "r²SCAN+rVV10 relaxation of a slab in our DFT code, 3 runs (108 to 258 atoms): 151 to 905 s each on 16 vCPUs (AMD EPYC, Intel Xeon).", "r²SCAN+rVV10 single point of a slab in our DFT code, 3 runs (108 to 258 atoms): 36 to 164 s each on 16 vCPUs (AMD EPYC).", "r²SCAN+rVV10 relaxation of the film that starts from the table's slab in our DFT code (108 atoms): 154 s on 16 vCPUs (Intel Xeon).", "r²SCAN+rVV10 single point of the film that starts from the table's slab in our DFT code (108 atoms): 139 s on 16 vCPUs (Intel Xeon).", "HSE06 band edges of Al₂O₃, at listed points and over the zone, in our DFT code (10 atoms): 9 s on 16 vCPUs (AMD EPYC).", "HSE06 band edges of AlAsO₄, at listed points and over the zone, in our DFT code (18 atoms): 19 s on 16 vCPUs (AMD EPYC)."]}